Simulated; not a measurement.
{"title": "F dissolved in HfN, between its sites and at its vacancies", "series": ["F in conducting nitrides, at vacancies", "F in conducting nitrides, between the sites", "Light impurities in HfN, at Hf vacancies", "Light impurities in HfN, at N vacancies", "Light impurities in HfN, between the sites"], "method": "Plane-wave PAW DFT in VASP 6.6.1, in a neutral periodic cell of the ideal crystal, of fixed size, with no spin–orbit coupling. The supercells have no spin, though PBEsol tested the guest's main structures for a moment. The learned potentials PET-OMat-S 1.0 and PET-MAD-S 1.6 proposed structures and shaped the optimiser's steps, and give none of the values. r²SCAN relaxed them with quicker settings: a coarse 2×2×2 k-mesh, a smearing of 0.2 eV, a cutoff of 400 eV, and softer PAW datasets, some with fewer semicore shells. Those also gave the guest's force constants, by central differences with the host held still. Its final energies are single points at 500 eV, with the recommended or harder datasets, on a 6×6×6 mesh in the coarse mesh's density (Harris's energy), extrapolated from a smearing of 0.1 eV to none. For those each structure was given any symmetry that it had within 0.1 Å, and stretched to those datasets' lattice, which was relaxed at 800 eV. r²SCAN+rVV10, PBEsol and RPBE gave single points at those structures on the coarse mesh, stretched to each one's own lattice (for r²SCAN+rVV10 only to first order, by the pressure), and take r²SCAN's correction for the mesh and its force constants. Each relaxed its own gases and elements.", "search": "Each potential relaxed the guest from starts all over the crystal and within 2.8 Å of each vacancy, and shook the lowest forms. Forms with a neighbour of another element in the vacancy, and the guest at that neighbour's site, were also sought. r²SCAN screened the unlike low ones by single points, and relaxed the likeliest. A lower form can be missed, and the guest meets no other defect or guest. Twenty random cases were searched again, harder and from another seed but with the same potentials. They gave no lower interstitial, and one trap that was 0.04 eV lower. ", "definitions": "A solution energy is that of putting one guest atom in the crystal, in the lowest form found, and is positive where that costs energy. It's static unless it has the zero-point energies, of the guest and the gas alone. At a vacancy the guest may take the empty site or lie beside it, and the removed atom joins its own pure element (hexagonal close-packed Hf; N₂ gas), so those energies are lower in a crystal that is poor in that element, and the sites are not for one equilibrium. A binding energy is that gained when an interstitial guest meets a vacancy that is already there. A solubility is the guests per host atom in equilibrium with 1 bar of each named gas, for an ideal gas and guests that don't meet. Above about −2 it only says how far the guest's activity must fall for the solution to be dilute, and any compound that the guest forms with the host would cap it. Values at a temperature count the guest's own harmonic vibrations and its equivalent places, but not the host's vibrations, expansion, melting or changes of phase, which can be worth a decade or two. A relaxation volume is the defect's swelling of the crystal at a fixed shape: the rise in the cell's pressure times its volume, over the bulk modulus for an even scaling of the perfect crystal. A free crystal's can differ much where the crystal is anisotropic or its atoms shift under pressure, and a small one even in sign. The strain energy is roughly what the even swelling would release, and hasn't been taken off.", "known_errors": "We found no sound measurement for this sort of guest and host, so these values are unchecked. In tests, a still finer mesh moved solution and binding energies by up to 0.07 eV (6%) in eight cases, harder datasets at 600 eV by up to 0.04 eV (1%) in six, and a self-consistent density moved five solution energies by up to 0.03 eV (1%). Seventeen metals' vacancies were within 3% of a second program's. The fine mesh's own correction can be 0.6 eV (20 to 60%), so the other methods, which borrow it, aren't wholly independent. The cell's size wasn't tested. Relaxation volumes come from the coarse mesh, and were up to 12% off for five interstitials, and probably about 20% for copper's vacancy, though one doubtful test gave 50%.", "host": {"name": "HfN", "structure": "rock salt", "space_group": "Fm-3m (225)", "r²SCAN lattice constants, Å": [4.522, 4.522, 4.522], "r²SCAN bulk modulus, under a uniform stretch with no relaxation, GPa": 291, "supercell": "128 sites, about 13 Å or more from their images", "formation energy, eV per atom": {"r²SCAN": -1.92, "r²SCAN+rVV10": -2.01, "PBEsol": -1.9, "RPBE": -1.49}, "r²SCAN mean Bader charges, e": {"Hf": 1.97, "N": -1.97}}, "forms": {"as an interstitial": {"solution energy, eV": {"from F₂ gas": {"static": {"r²SCAN": 0.09, "r²SCAN+rVV10": 0.04, "PBEsol": 0.61, "RPBE": 0.75}, "with zero-point energies": {"r²SCAN": 0.17, "r²SCAN+rVV10": 0.11, "PBEsol": 0.69, "RPBE": 0.83}}, "from HF, leaving H₂": {"static": {"r²SCAN": 2.92, "r²SCAN+rVV10": 2.86, "PBEsol": 3.41, "RPBE": 3.45}, "with zero-point energies": {"r²SCAN": 2.91, "r²SCAN+rVV10": 2.85, "PBEsol": 3.41, "RPBE": 3.45}}}, "agreement": "r²SCAN, r²SCAN+rVV10, PBEsol and RPBE put the static solution energy from F₂ gas from 0.04 to 0.75 eV, a spread of 789% of r²SCAN's value.", "log₁₀ of the solubility in this form": {"under F₂": {"100 °C": {"r²SCAN": -6.8, "r²SCAN+rVV10": -6.1, "PBEsol": -13.8, "RPBE": -15.7}, "400 °C": {"r²SCAN": -6.0, "r²SCAN+rVV10": -5.6, "PBEsol": -9.9, "RPBE": -10.9}, "800 °C": {"r²SCAN": -5.5, "r²SCAN+rVV10": -5.3, "PBEsol": -8.0, "RPBE": -8.6}}, "under HF and H₂": {"100 °C": {"r²SCAN": -44.2, "r²SCAN+rVV10": -43.4, "PBEsol": -50.9, "RPBE": -51.5}, "400 °C": {"r²SCAN": -26.8, "r²SCAN+rVV10": -26.4, "PBEsol": -30.6, "RPBE": -30.9}, "800 °C": {"r²SCAN": -18.7, "r²SCAN+rVV10": -18.5, "PBEsol": -21.1, "RPBE": -21.3}}}, "r²SCAN's lowest form": {"form": "The guest lies 1.95 Å from the nearest site, which is one of N.", "guest's nearest atoms' distances, Å": {"Hf": [2.07, 2.07, 2.07, 2.07], "N": [2.2, 2.2, 2.2, 2.2]}, "guest's Bader charge, e": -0.8, "guest's Bader volume, Å³": 6.8, "quanta of the guest's vibrations, meV": [71, 71, 71], "relaxation volume, Å³": 11.0, "strain energy of the fixed cell, eV": 0.07, "atoms around the guest (x y z from it, Å)": "Hf -1.19 -1.19 1.19; Hf -1.19 1.19 -1.19; Hf 1.19 -1.19 -1.19; Hf 1.19 1.19 1.19; N -1.27 -1.27 -1.27; N -1.27 1.27 1.27; N 1.27 -1.27 1.27; N 1.27 1.27 -1.27"}}, "at the Hf vacancy": {"lone vacancy's formation energy, eV": {"r²SCAN": 1.42, "r²SCAN+rVV10": 1.7, "PBEsol": 2.29, "RPBE": 1.2}, "solution energy, with the making of the vacancy, eV": {"from F₂ gas": {"static": {"r²SCAN": -0.08, "r²SCAN+rVV10": 0.1, "PBEsol": 1.21, "RPBE": 0.37}, "with zero-point energies": {"r²SCAN": -0.03, "r²SCAN+rVV10": 0.15, "PBEsol": 1.26, "RPBE": 0.43}}, "from HF, leaving H₂": {"static": {"r²SCAN": 2.75, "r²SCAN+rVV10": 2.92, "PBEsol": 4.01, "RPBE": 3.07}, "with zero-point energies": {"r²SCAN": 2.71, "r²SCAN+rVV10": 2.89, "PBEsol": 3.98, "RPBE": 3.04}}}, "binding energy, eV": {"static": {"r²SCAN": 1.59, "r²SCAN+rVV10": 1.63, "PBEsol": 1.69, "RPBE": 1.58}, "with zero-point energies": {"r²SCAN": 1.61, "r²SCAN+rVV10": 1.66, "PBEsol": 1.72, "RPBE": 1.6}}, "agreement": "r²SCAN, r²SCAN+rVV10, PBEsol and RPBE put the static binding energy from 1.58 to 1.69 eV, a spread of 7% of r²SCAN's value.", "log₁₀ of the vacancies per host atom that would trap half of the guests": {"100 °C": {"r²SCAN": -22.8, "r²SCAN+rVV10": -23.4, "PBEsol": -24.2, "RPBE": -22.7}, "400 °C": {"r²SCAN": -13.2, "r²SCAN+rVV10": -13.5, "PBEsol": -14.0, "RPBE": -13.1}, "800 °C": {"r²SCAN": -8.7, "r²SCAN+rVV10": -8.9, "PBEsol": -9.2, "RPBE": -8.7}}, "in r²SCAN": {"form": "The guest lies 1.33 Å from the nearest site, which is one of Hf. Site with no atom of its own within 0.7 Å: Hf (1.3 Å from the guest).", "guest's nearest atoms' distances, Å": {"Hf": [2.15, 2.15, 2.15], "N": [2.19, 2.19, 2.19, 2.58]}, "guest's Bader charge, e": -0.75, "guest's Bader volume, Å³": 9.2, "quanta of the guest's vibrations, meV": [40, 63, 63], "relaxation volume, Å³": 3.9, "strain energy of the fixed cell, eV": 0.01, "atoms around the guest (x y z from it, Å)": "Hf 0.78 1.41 1.41; Hf -1.41 1.41 -0.78; Hf -1.41 -0.78 1.41; N 0.89 1.80 -0.89; N 0.89 -0.89 1.80; N -1.80 -0.89 -0.89; N -1.49 1.49 1.49; N 3.09 -0.76 -0.76; N 0.76 -0.76 -3.09; N 0.76 -3.09 -0.76; Hf 3.00 -0.78 1.45; Hf -1.45 -0.78 -3.00; Hf 3.00 1.45 -0.78; Hf 0.78 1.45 -3.00; Hf -1.45 -3.00 -0.78; Hf 0.78 -3.00 1.45"}}, "at the N vacancy": {"lone vacancy's formation energy, eV": {"r²SCAN": 3.41, "r²SCAN+rVV10": 3.6, "PBEsol": 3.45, "RPBE": 2.6}, "solution energy, with the making of the vacancy, eV": {"from F₂ gas": {"static": {"r²SCAN": 1.31, "r²SCAN+rVV10": 1.4, "PBEsol": 1.31, "RPBE": 1.03}, "with zero-point energies": {"r²SCAN": 1.3, "r²SCAN+rVV10": 1.39, "PBEsol": 1.31, "RPBE": 1.03}}, "from HF, leaving H₂": {"static": {"r²SCAN": 4.13, "r²SCAN+rVV10": 4.22, "PBEsol": 4.11, "RPBE": 3.73}, "with zero-point energies": {"r²SCAN": 4.05, "r²SCAN+rVV10": 4.13, "PBEsol": 4.03, "RPBE": 3.65}}}, "binding energy, eV": {"static": {"r²SCAN": 2.2, "r²SCAN+rVV10": 2.25, "PBEsol": 2.75, "RPBE": 2.32}, "with zero-point energies": {"r²SCAN": 2.27, "r²SCAN+rVV10": 2.32, "PBEsol": 2.83, "RPBE": 2.4}}, "agreement": "r²SCAN, r²SCAN+rVV10, PBEsol and RPBE put the static binding energy from 2.20 to 2.75 eV, a spread of 25% of r²SCAN's value.", "log₁₀ of the vacancies per host atom that would trap half of the guests": {"100 °C": {"r²SCAN": -31.5, "r²SCAN+rVV10": -32.2, "PBEsol": -39.0, "RPBE": -33.3}, "400 °C": {"r²SCAN": -18.2, "r²SCAN+rVV10": -18.5, "PBEsol": -22.3, "RPBE": -19.1}, "800 °C": {"r²SCAN": -12.0, "r²SCAN+rVV10": -12.2, "PBEsol": -14.6, "RPBE": -12.6}}, "in r²SCAN": {"form": "The guest is on a site of N, 0.0 Å from its centre.", "guest's nearest atoms' distances, Å": {"Hf": [2.43, 2.43, 2.43, 2.43, 2.43, 2.43]}, "guest's Bader charge, e": -0.94, "guest's Bader volume, Å³": 10.4, "quanta of the guest's vibrations, meV": [20, 20, 20], "relaxation volume, Å³": 3.9, "strain energy of the fixed cell, eV": 0.01, "atoms around the guest (x y z from it, Å)": "Hf -2.43 0.00 0.00; Hf 0.00 -2.43 0.00; Hf 0.00 0.00 2.43; Hf 0.00 0.00 -2.43; Hf 0.00 2.43 0.00; Hf 2.43 0.00 0.00; N 0.00 2.24 2.24; N 0.00 -2.24 -2.24; N 2.24 0.00 2.24; N 2.24 -2.24 0.00; N -2.24 0.00 -2.24; N -2.24 2.24 0.00; N 2.24 2.24 0.00; N 2.24 0.00 -2.24; N 0.00 2.24 -2.24; N -2.24 -2.24 0.00; N -2.24 0.00 2.24; N 0.00 -2.24 2.24"}}}, "run_times": ["a perfect crystal, relaxed in r²SCAN in VASP, 3 runs (2 atoms): 105 to 262 s each on 32 vCPUs (AMD EPYC, Intel Xeon).", "a perfect crystal, relaxed in PBEsol in VASP, 2 runs (2 atoms): 87 to 167 s each on 32 vCPUs (AMD EPYC).", "a perfect crystal, relaxed in RPBE in VASP, 2 runs (2 atoms): 69 to 115 s each on 32 vCPUs (AMD EPYC).", "a perfect crystal, relaxed in r²SCAN+rVV10 in VASP, 2 runs (2 atoms): 176 to 200 s each on 32 vCPUs (AMD EPYC).", "a reference gas, relaxed in r²SCAN in VASP, with its vibrations, 4 runs (2 atoms): 197 to 355 s each on 16 vCPUs (AMD EPYC, Intel Xeon).", "a reference gas, relaxed in PBEsol in VASP, with its vibrations, 4 runs (2 atoms): 131 to 195 s each on 16 vCPUs (AMD EPYC, Intel Xeon).", "a reference gas, relaxed in RPBE in VASP, with its vibrations, 4 runs (2 atoms): 90 to 185 s each on 16 vCPUs (AMD EPYC).", "a reference gas, relaxed in r²SCAN+rVV10 in VASP, with its vibrations, 4 runs (2 atoms): 550 to 1,448 s each on 16 vCPUs (AMD EPYC).", "single points in r²SCAN and r²SCAN+rVV10 in VASP, with Bader charges by critic2, and r²SCAN's levels on the fine mesh, 7 runs (127 to 129 atoms): 4,585 to 8,987 s each on 32 vCPUs (AMD EPYC, Intel Xeon).", "a PBEsol single point in VASP, on the coarse mesh, 7 runs (127 to 129 atoms): 784 to 2,064 s each on 16 vCPUs (AMD EPYC, Intel Xeon).", "a RPBE single point in VASP, on the coarse mesh, 7 runs (127 to 129 atoms): 1,348 to 2,287 s each on 16 vCPUs (AMD EPYC, Intel Xeon).", "a search for forms and paths with the learned potential PET-OMat-S 1.0, which only proposes structures (129 atoms): 710 s on 8 vCPUs (AMD EPYC).", "a search for forms and paths with the learned potential PET-MAD-S 1.6, which only proposes structures (129 atoms): 702 s on 8 vCPUs (AMD EPYC).", "the choice of the next runs, with any further paths from the learned potential PET-OMat-S 1.0, 4 runs: 1 to 3 s each on 4 vCPUs (AMD EPYC, Intel Xeon).", "a r²SCAN single point in VASP, to screen a proposed structure, 6 runs (128 to 129 atoms): 962 to 2,014 s each on 16 vCPUs (AMD EPYC, Intel Xeon).", "a r²SCAN relaxation in VASP, with the guest's force constants, 3 runs (128 to 129 atoms): 1,584 to 3,364 s each on 32 vCPUs (AMD EPYC, Intel Xeon).", "a r²SCAN search for a saddle in VASP, with the guest's force constants and a descent to its ends (129 atoms): 5,039 s on 32 vCPUs (AMD EPYC).", "PBEsol single points in VASP, with and without spin, 4 runs (128 to 129 atoms): 1,871 to 2,054 s each on 16 vCPUs (AMD EPYC, Intel Xeon).", "a search for single sites' forms with the learned potential PET-MAD-S 1.6, which only proposes structures, 2 runs (127 atoms): 495 to 572 s each on 4 vCPUs (AMD EPYC).", "a search for single sites' forms with the learned potential PET-OMat-S 1.0, which only proposes structures, 2 runs (127 atoms): 479 to 547 s each on 4 vCPUs (AMD EPYC).", "a r²SCAN relaxation in VASP, 2 runs (127 atoms): 927 to 1,387 s each on 32 vCPUs (AMD EPYC).", "a search for the guest's forms at a vacancy with the learned potential PET-OMat-S 1.0, which only proposes structures, 4 runs (128 atoms): 95 to 152 s each on 8 vCPUs (AMD EPYC, Intel Xeon).", "a search for the guest's forms at a vacancy with the learned potential PET-MAD-S 1.6, which only proposes structures, 2 runs (128 atoms): 204 to 259 s each on 8 vCPUs (AMD EPYC)."]}